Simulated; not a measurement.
{"formula": "MgGaF5", "space_group": "P2_12_12_1", "property": "effective masses", "method": {"name": "r²SCAN without spin–orbit coupling or phonons, as the bare bands' conductivity masses, averaged over each edge's carriers at 300 K", "program": "The DFT code and BoltzTraP2 26.3.1", "known_error": "We have no test on bands as narrow as its holes', whose masses depend strongly on the functional, and whose real carriers often hop as small polarons, while in our tests the electrons' masses of 12 semiconductors were 8% off HSE06's."}, "notes": ["A carrier's mass is the harmonic mean over directions.", "The distance to the next band is the least at one k-point, among the states within 0.1 eV of the edge.", "The remaining notes are on the crystal's structure and ground state.", "The gap of a halide in r²SCAN is typically 25 to 35% too narrow, by our tests."], "structure": {"cell": {"a": 4.717, "b": 5.383, "c": 12.34}, "sites": [["Mg", "4a", 0.2357, 0.1556, 0.1107], ["Ga", "4a", 0.2381, 0.8481, 0.8912], ["F", "4a", 0.059, 0.8383, 0.0466], ["F", "4a", 0.0705, 0.5498, 0.8636], ["F", "4a", 0.0768, 0.5364, 0.6386], ["F", "4a", 0.0969, 0.1158, 0.2575], ["F", "4a", 0.0948, 0.8577, 0.4519]], "relaxed_in": "r²SCAN", "starting_structure": "a guess, made by putting other elements into another crystal's structure, and relaxing or resizing it with learned potentials"}, "values": {"electron_mass_mₑ": 0.59, "electron_masses_by_direction_mₑ": {"along a": 0.58, "along c": 0.59, "along b": 0.59}, "electron_density_of_states_mass_mₑ": 0.58, "effective_density_of_conduction_states_at_300_K_per_cm3": 1.1e+19, "conduction_bottom_at": "Γ", "distance_to_the_next_conduction_band_eV": 0.72, "hole_mass_mₑ": 21, "hole_masses_by_direction_mₑ": {"along c": 17, "along a": 21, "along b": 27}, "hole_density_of_states_mass_mₑ": 19, "effective_density_of_valence_states_at_300_K_per_cm3": 2.1e+21, "valence_top_at": "Γ", "distance_to_the_next_valence_band_eV": 0.0}, "ground_state": {"method": "r²SCAN", "program": "dft", "energy_above_hull_meV_per_atom": 37, "magnetic_order": "none"}, "run_times": {"this_property": ["r²SCAN single point with band energies, 5 runs (28 atoms, 32 k-points): from 13 s (bands at 44 k-points) to 81 s (bands at 320 k-points) on 16 vCPUs (AMD EPYC), summing to 4.0 min.", "r²SCAN single point with band energies, 2 runs (28 atoms, 32 k-points): 15 s (bands at 1 k-point) and 24 s (bands at 14 k-points) on 4 vCPUs (AMD EPYC).", "BoltzTraP2, band interpolation and Boltzmann transport (28 atoms, 16 bands, 410 irreducible k-points): 20 s on 4 vCPUs (AMD EPYC).", "Together these used 68 vCPU-minutes."]}}